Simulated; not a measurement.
{"series": "Ag clusters on Cu(100)", "what_changes": "the number of atoms", "about": "These values are gathered from the members' own records, and the series may have further members that aren't given here. A pair of members is compared in the methods that have both. The methods disagree on it if two put it in opposite orders, each by more than any stated margin, and it's otherwise too close to tell if one is within that margin. Signs are counted likewise. A percentage is null where the mean size is within the margin. Agreement between methods doesn't show that they're right.", "quantities": [{"quantity": "binding of the last atom, against a lone adatom, in eV", "methods_and_checks": ["Slab DFT in our DFT code, on the lowest flat and heaped clusters that a search with learned potentials and DFT found. Each semilocal method relaxed those, and any hybrid's or VASP's values are single points. A positive binding is a gain. One that breaks or much stretches a bond of the slab counts as reacted, and is used only where no other was found, or where most clusters react. A cluster is heaped if an atom sits on top of others, or stands over 1.2 Å above one and clearly further from the slab, so an upright one counts. Any other is called flat, and can be tilted, puckered or even three-dimensional. Either may be a saddle. This method missed our own marks against measurements. In r²SCAN+rVV10, dimers' binding on metals had a median error of 47% (0.09 eV; always guessing the measured median gives 34%), too strong in 6 of 14, with the right sign in 10 of 11 changes over 0.1 eV. Lone atoms' binding, nearly all on metals, had a median error of 26% (0.53 eV; always guessing the measured median gives 15%), too strong in 21 of 26, with the right sign in 48 of 62 changes over 0.1 eV. Whether the flat cluster of six is the lower gave the observed wetting in 50 of 59 pairs, and wrongly said 'wets' in 9 and 'does not wet' in 0, while guessing that metals alone are wetted gets 50. No nitride, silica or passivated face was among these. The search can miss a form's lowest cluster, and the slab, its mesh or a sheet's cell can be too small. A search of twice the effort from another seed, on 25 random pairs whose surface mostly stays intact, ended over 0.1 eV lower for 8 of 129 structures and as much higher for 1 (by at most 1.2 eV, or 11% of that one's binding against free atoms). It found 6 forms that the first hadn't, and missed 3. With a denser mesh (and a metal one layer thicker) or a wider sheet, the binding per atom of 12 clusters of four against free atoms moved by at most 0.09 eV (2%). Heaped less flat moved by at most 0.11 eV (10% of its mean size), but for one case whose new search missed the lowest heap, by 2.0 eV."], "members": [{"member": "2 atoms", "r²SCAN+rVV10": 0.23, "RPBE": 0.15, "PBEsol": 0.24}, {"member": "3 atoms", "r²SCAN+rVV10": 0.28, "RPBE": 0.19, "PBEsol": 0.28}, {"member": "4 atoms", "r²SCAN+rVV10": 0.31, "RPBE": 0.15, "PBEsol": 0.31}, {"member": "5 atoms", "note": "Its own record lists doubts.", "r²SCAN+rVV10": 0.24, "RPBE": 0.13, "PBEsol": 0.23}, {"member": "6 atoms", "note": "Its own record lists doubts.", "r²SCAN+rVV10": 0.33, "RPBE": 0.16, "PBEsol": 0.33}], "agreement": {"margin": 0.05, "all methods": {"on_each_member's_sign": {"agree": 5, "disagree": 0}, "on_each_pair's_order": {"agree": 0, "disagree": 0, "too_close_to_tell": 10}}, "RPBE against r²SCAN+rVV10": {"on_each_member's_sign": {"agree": 5, "disagree": 0}, "on_each_pair's_order": {"agree": 0, "disagree": 0, "too_close_to_tell": 10}, "mean_difference": -0.122, "mean_absolute_difference_as_percent_of_the_mean_size": 43.9, "mean_absolute_difference_in_changes_between_members_as_percent_of_their_mean_size": 92.6}, "PBEsol against r²SCAN+rVV10": {"on_each_member's_sign": {"agree": 5, "disagree": 0}, "on_each_pair's_order": {"agree": 4, "disagree": 0, "too_close_to_tell": 6}, "mean_difference": 0.0, "mean_absolute_difference_as_percent_of_the_mean_size": 1.4, "mean_absolute_difference_in_changes_between_members_as_percent_of_their_mean_size": 14.8}}}, {"quantity": "energy per atom over the bulk metal, in eV", "methods_and_checks": ["Slab DFT in our DFT code, on the lowest flat and heaped clusters that a search with learned potentials and DFT found. Each semilocal method relaxed those, and any hybrid's or VASP's values are single points. A positive binding is a gain. One that breaks or much stretches a bond of the slab counts as reacted, and is used only where no other was found, or where most clusters react. A cluster is heaped if an atom sits on top of others, or stands over 1.2 Å above one and clearly further from the slab, so an upright one counts. Any other is called flat, and can be tilted, puckered or even three-dimensional. Either may be a saddle. This method missed our own marks against measurements. In r²SCAN+rVV10, dimers' binding on metals had a median error of 47% (0.09 eV; always guessing the measured median gives 34%), too strong in 6 of 14, with the right sign in 10 of 11 changes over 0.1 eV. Lone atoms' binding, nearly all on metals, had a median error of 26% (0.53 eV; always guessing the measured median gives 15%), too strong in 21 of 26, with the right sign in 48 of 62 changes over 0.1 eV. Whether the flat cluster of six is the lower gave the observed wetting in 50 of 59 pairs, and wrongly said 'wets' in 9 and 'does not wet' in 0, while guessing that metals alone are wetted gets 50. No nitride, silica or passivated face was among these. The search can miss a form's lowest cluster, and the slab, its mesh or a sheet's cell can be too small. A search of twice the effort from another seed, on 25 random pairs whose surface mostly stays intact, ended over 0.1 eV lower for 8 of 129 structures and as much higher for 1 (by at most 1.2 eV, or 11% of that one's binding against free atoms). It found 6 forms that the first hadn't, and missed 3. With a denser mesh (and a metal one layer thicker) or a wider sheet, the binding per atom of 12 clusters of four against free atoms moved by at most 0.09 eV (2%). Heaped less flat moved by at most 0.11 eV (10% of its mean size), but for one case whose new search missed the lowest heap, by 2.0 eV."], "members": [{"member": "2 atoms", "r²SCAN+rVV10": 0.22, "RPBE": 0.05, "PBEsol": 0.21}, {"member": "3 atoms", "r²SCAN+rVV10": 0.17, "RPBE": 0.01, "PBEsol": 0.15}, {"member": "4 atoms", "r²SCAN+rVV10": 0.13, "RPBE": 0.0, "PBEsol": 0.12}, {"member": "5 atoms", "note": "Its own record lists doubts.", "r²SCAN+rVV10": 0.13, "RPBE": 0.0, "PBEsol": 0.11}, {"member": "6 atoms", "note": "Its own record lists doubts.", "r²SCAN+rVV10": 0.11, "RPBE": -0.01, "PBEsol": 0.09}], "agreement": {"margin": 0.04, "all methods": {"on_each_member's_sign": {"agree": 1, "disagree": 0, "too_close_to_tell": 4}, "on_each_pair's_order": {"agree": 3, "disagree": 0, "too_close_to_tell": 7}}, "RPBE against r²SCAN+rVV10": {"on_each_member's_sign": {"agree": 1, "disagree": 0, "too_close_to_tell": 4}, "on_each_pair's_order": {"agree": 3, "disagree": 0, "too_close_to_tell": 7}, "mean_difference": -0.142, "mean_absolute_difference_as_percent_of_the_mean_size": 93.4, "mean_absolute_difference_in_changes_between_members_as_percent_of_their_mean_size": 50.0}, "PBEsol against r²SCAN+rVV10": {"on_each_member's_sign": {"agree": 5, "disagree": 0}, "on_each_pair's_order": {"agree": 5, "disagree": 0, "too_close_to_tell": 5}, "mean_difference": -0.016, "mean_absolute_difference_as_percent_of_the_mean_size": 10.5, "mean_absolute_difference_in_changes_between_members_as_percent_of_their_mean_size": 11.5}}}, {"quantity": "heaped less flat, for the whole cluster (positive if flat is lower), in eV", "methods_and_checks": ["Slab DFT in our DFT code, on the lowest flat and heaped clusters that a search with learned potentials and DFT found. Each semilocal method relaxed those, and any hybrid's or VASP's values are single points. A positive binding is a gain. One that breaks or much stretches a bond of the slab counts as reacted, and is used only where no other was found, or where most clusters react. A cluster is heaped if an atom sits on top of others, or stands over 1.2 Å above one and clearly further from the slab, so an upright one counts. Any other is called flat, and can be tilted, puckered or even three-dimensional. Either may be a saddle. This method missed our own marks against measurements. In r²SCAN+rVV10, dimers' binding on metals had a median error of 47% (0.09 eV; always guessing the measured median gives 34%), too strong in 6 of 14, with the right sign in 10 of 11 changes over 0.1 eV. Lone atoms' binding, nearly all on metals, had a median error of 26% (0.53 eV; always guessing the measured median gives 15%), too strong in 21 of 26, with the right sign in 48 of 62 changes over 0.1 eV. Whether the flat cluster of six is the lower gave the observed wetting in 50 of 59 pairs, and wrongly said 'wets' in 9 and 'does not wet' in 0, while guessing that metals alone are wetted gets 50. No nitride, silica or passivated face was among these. The search can miss a form's lowest cluster, and the slab, its mesh or a sheet's cell can be too small. A search of twice the effort from another seed, on 25 random pairs whose surface mostly stays intact, ended over 0.1 eV lower for 8 of 129 structures and as much higher for 1 (by at most 1.2 eV, or 11% of that one's binding against free atoms). It found 6 forms that the first hadn't, and missed 3. With a denser mesh (and a metal one layer thicker) or a wider sheet, the binding per atom of 12 clusters of four against free atoms moved by at most 0.09 eV (2%). Heaped less flat moved by at most 0.11 eV (10% of its mean size), but for one case whose new search missed the lowest heap, by 2.0 eV."], "members": [{"member": "4 atoms", "r²SCAN+rVV10": 0.98, "RPBE": 0.61, "PBEsol": 0.93}, {"member": "5 atoms", "note": "Its own record lists doubts.", "r²SCAN+rVV10": 0.71, "RPBE": 0.47, "PBEsol": 0.64}, {"member": "6 atoms", "note": "Its own record lists doubts.", "r²SCAN+rVV10": 0.74, "RPBE": 0.47, "PBEsol": 0.69}], "agreement": {"margin": 0.05, "all methods": {"on_each_member's_sign": {"agree": 3, "disagree": 0}, "on_each_pair's_order": {"agree": 2, "disagree": 0, "too_close_to_tell": 1}}, "RPBE against r²SCAN+rVV10": {"on_each_member's_sign": {"agree": 3, "disagree": 0}, "on_each_pair's_order": {"agree": 2, "disagree": 0, "too_close_to_tell": 1}, "mean_difference": -0.293, "mean_absolute_difference_as_percent_of_the_mean_size": 36.2, "mean_absolute_difference_in_changes_between_members_as_percent_of_their_mean_size": 48.1}, "PBEsol against r²SCAN+rVV10": {"on_each_member's_sign": {"agree": 3, "disagree": 0}, "on_each_pair's_order": {"agree": 2, "disagree": 0, "too_close_to_tell": 1}, "mean_difference": -0.0567, "mean_absolute_difference_as_percent_of_the_mean_size": 7.0, "mean_absolute_difference_in_changes_between_members_as_percent_of_their_mean_size": 7.4}}}]}